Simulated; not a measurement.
{"formula": "Tl5Te2At", "space_group": "I4/mcm", "property": "orbital make-up of the electronic states", "method": {"name": "r²SCAN+rVV10, with Löwdin's projections of the states", "program": "our DFT code", "known_error": "In our tests on 61 crystals, our DFT code and VASP agreed within 0.05 eV on a centre and 1 point on a share nine times in ten, but another choice of orbitals often changes a share by 10 to 60% of itself, and typically moves a centre by 0.1 eV, or by 0.3 for an early metal's d and 0.7 for a metal's p."}, "notes": ["Our DFT code projects the states on free atoms' orbitals, made orthogonal by Löwdin's method, and our own script averages over energy, so counts and shares are approximate.", "A shell's centre is the mean energy of the middle 80% of its filled states, over all its element's atoms, and its marks are the means around their 10% and 90% points. Its count includes its share of the bonds, so a formally empty shell has one too.", "Energies are from the valence-band top, and states are counted down to −17 eV. A shell may have gaps between its marks, so its centre is a mean and needn't be a level. Weight in a distant band can pull a mark far out, and the centre too.", "The shares of the highest filled and the lowest empty state are means over any states that are degenerate with them. Those within 0.3 eV can differ, since a flatter band nearby can outweigh that state.", "The rest of the states lies in shells that aren't named, such as most elements' outer s, or in no orbital, as between the atoms.", "These states are calculated without spin–orbit coupling, which would split At 6p, Te 5p and Tl 6p, and could mix or swap the make-up of the band edges.", "The remaining notes are on the crystal's structure and ground state.", "Nearly all the compounds of At from which the hull is built are copies of like elements' compounds, so a missing competing phase is likelier than usual.", "Spin–orbit coupling, left out unless a result names it, is strong in At. In our r²SCAN tests it raised four astatides' formation energies by 0.2 eV per At atom, lowered KAtF₄'s by as much, and narrowed the astatides' gaps by up to 0.9 eV.", "The ground state's two gaps alone don't show whether spin–orbit coupling has inverted the bands.", "With spin–orbit coupling a gap in r²SCAN+rVV10 is usually too narrow, unless the bands are inverted, so it needn't be nearer the real one than the gap without."], "caution": "The crystal's structure or ground state is in some doubt; see the notes after the results.", "values": {"filled_shells": {"Tl 6s": {"electrons_per_atom": 1.8, "centre_eV": -5.25, "lower_mark_eV": -6.9, "upper_mark_eV": -1.4}, "Tl 6p": {"electrons_per_atom": 1.2, "centre_eV": null, "lower_mark_eV": null, "upper_mark_eV": -1.1}, "Te 5s": {"electrons_per_atom": 1.7, "centre_eV": -10.68, "lower_mark_eV": -12.0, "upper_mark_eV": -7.5}, "Te 5p": {"electrons_per_atom": 4.3, "centre_eV": -2.01, "lower_mark_eV": -5.5, "upper_mark_eV": -0.8}, "At 6p": {"electrons_per_atom": 5.1, "centre_eV": -2.62, "lower_mark_eV": -4.7, "upper_mark_eV": -1.5}}, "shares_within_0.3_eV_of_the_valence_band_top_percent": {"Te 5p": 45, "Tl 6s": 31, "Tl 6p": 16, "At 6p": 6, "the rest": 1}, "shares_within_0.3_eV_of_the_conduction_band_bottom_percent": {"Tl 6p": 81, "At 6p": 3, "Te 5p": 2, "Tl 6s": 1, "the rest": 13}, "shares_of_the_highest_filled_state_percent": {"Te 5p": 62, "Tl 6s": 30, "Tl 6p": 7}, "shares_of_the_lowest_empty_state_percent": {"Tl 6p": 85, "the rest": 15}}, "structure": {"cell": {"a": 9.056, "c": 13.612}, "sites": [["Tl", "4c", 0, 0, 0], ["Tl", "16l", 0.143, 0.643, 0.1472], ["Te", "8h", 0.3399, 0.8399, 0], ["At", "4a", 0, 0, 0.25]], "relaxed_in": "r²SCAN+rVV10", "starting_structure": "a guess, made by putting other elements into another crystal's structure, with its cell estimated from like compounds, by learned potentials and a fit to DFT's volumes"}, "ground_state": {"method": "r²SCAN+rVV10", "program": "our DFT code", "energy_above_hull_meV_per_atom": 0, "magnetic_order": "none"}, "notes_on_the_results": {"notes": ["Part of Tl 6p lies far down, among the s bands, which pull its lower mark down to −11.0 eV, and can pull its centre too, which comes out at −3.85 eV, so neither is given as a value.", "The remaining notes are on the crystal's structure and ground state.", "In r²SCAN+rVV10, a gap as narrow as this crystal's is often half the real one, or less."]}, "run_times": {"this_property": ["Our DFT code, r²SCAN+rVV10 single point with density of states (16 atoms, 5×5×5 k-mesh, 8×8×8 k-mesh for the density of states): 74 s on 16 vCPUs (Intel Xeon)."]}}